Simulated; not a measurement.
{"step": "CH3CH2CHCH2* → CH3CHCHCH2* + H*", "face": "Rh(211)", "method": "r²SCAN+rVV10 single points in two plane-wave PAW programs, our DFT code and VASP 6.6.1 (at 600 eV, mostly on its GW or hard potentials, with real-space projectors and from a rough start in RPBE), on a saddle and the minima on its two sides, as rev-vdW-DF2 made them from a learned potential's path. They share the slab of 72 atoms, the k-mesh and the smearing. Both values are without spin, so that they can be compared. rev-vdW-DF2 found no moment at the saddle, though r²SCAN may have a lower, magnetic state. The minima needn't be the lowest states of the reactants and products, and a star marks what is adsorbed. This tests the programs, and says nothing of the functional's own error.", "bonded": {"before": "C to 1 Rh (×3); H to 1 Rh", "top": "C to 1 Rh (×3); H to 1 Rh", "after": "C to 1 Rh (×2); C to 2 Rh; H to 3 Rh"}, "top_above_the_minimum_before_it_eV": {"our DFT code": 0.036, "VASP": 0.036, "difference": "0.000 eV, of values near zero"}, "top_above_the_minimum_after_it_eV": {"our DFT code": 0.511, "VASP": 0.513, "difference": "0.002 eV, 0.4% of their mean size"}, "run_times": ["r²SCAN+rVV10 single point on a slab in our DFT code, with a search for lower electronic states, 3 runs (84 atoms): 270 to 746 s each on 16 vCPUs (Intel Xeon)."]}